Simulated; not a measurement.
{"subject": "Diffusion of Mg along the (10-11)[1-210] symmetric tilt boundary of Ru (hcp)", "series": ["Solutes and the host's own atoms diffusing along the (10-11)[1-210] symmetric tilt boundary of Ru (hcp), in which the moving element changes", "Diffusion of Mg along grain boundaries of Ru (hcp), in which the boundary changes", "Diffusion of Mg along the (10-11)[1-210] symmetric tilt boundary of metals, in which the host changes"], "method": "Plane-wave PAW r²SCAN, at a cutoff of 450 eV, with no spin–orbit coupling, zero-point energy, tunnelling or entropy. The periodic cell has 140 sites and one defect, 8.3 Å from its images. Its size is fixed, as are the atoms at its second boundary, 14.4 Å away. The perfect crystal's cell has 96 sites, and meshes that are about as dense. A learned potential proposed the defect's forms and the hops between them, some of several atoms at once, within about 4.5 Å of the boundary. An optimiser of ours then relaxed on r²SCAN's forces the forms that might be lowest, and the forms and saddles of the lowest routes, aiming at 0.03 eV/Å, on 6 k-points and with a Gaussian smearing of 0.25 eV. Those runs had no spin. It passed by those of the host's hops that the potential, corrected by the case's DFT results, put about 0.3 eV or more under their route's top. Hops in which atoms pass from site to site in a ring round the cell were left out. Each relaxed hop was traced from end to end, in steps that move no atom by more than about 1 Å, so a short one may have no points but its ends and its top. No frequencies were calculated. Each energy is a single point on 29 k-points, with a search for lower electronic states, extrapolated from a smearing of 0.15 eV. There the program solves a few k-points and interpolates to the rest, and the search's trials take a coarser mesh. The other methods are such single points on r²SCAN's deciding structures, on 29 k-points, scaled to their own volume of Ru: PBEsol (360 eV, lengths × 0.9954) and RPBE (360 eV, lengths × 1.0116). Lengths, charges and moments are r²SCAN's. A route is a chain of hops that carries Mg on without end, at least partly along the named direction, and its migration barrier is its highest point over that defect's lowest form. A guest and its vacancy or extra atom travel together, within about half the cell's width, so routes on which they part are left out. Each activation energy counts from the lowest state in its own cell, so where the boundary binds the mover it can have a higher one than the crystal and still carry more. An activation energy adds the cost of forming that defect from the lowest state of Mg in the same cell, with the host's atoms taken from or given to the perfect crystal.", "known_errors": "In random cases without a gap, a second search, twice as hard and on another potential, changed the easiest direction's value by 0.03 eV on average (2% of the mean value), and by over 0.1 eV in 4 of 32, and the other direction's by 0.02 eV on average (1% of the mean value), and by over 0.1 eV in 3 of 32. In tests, mostly of metals' grain boundaries, a new search in a cell of about twice the area changed the easiest direction's value by 0.15 eV on average (8% of the mean value), and by over 0.1 eV in 7 of 12, and the other direction's by 0.13 eV on average (6% of the mean value), and by over 0.1 eV in 3 of 11. One ordered boundary or interface at 0 K isn't a real one, which is more disordered and has many routes.", "lab_check": "This sort missed its lab check, of activation energies in metals. Differences between guests in one metal were off by 0.41 eV, or 148% of their measured size. Differences between metals' self-diffusion were off by 0.50 eV, or 54% of their measured size. Most guests' measurements are of the triple product, which includes segregation, and were compared with the route's top over the guest in the perfect crystal. The median of three of our higher-energy boundaries stood for a polycrystal. Each was taken in its easiest direction, though a real polycrystal needs the harder ones too.", "clean_boundary": {"method": "r²SCAN", "crystal": "hcp", "disorientation_deg": 57.59, "energy_J_m2": 0.591, "excess_volume_A": 0.06, "work_of_separation_J_m2": 5.73, "roomiest_hole_radius_A": 1.89, "roomiest_hole_radius_in_the_bulk_A": 1.89, "repeat_in_coincidence_cells": 1, "found_by": "A search of 1,969 trials on interatomic potentials, ranked by the learned PET-MAD, varied the grains' slide, the boundary's number of atoms and its repeat, at the crystal's composition. r²SCAN relaxed the lowest candidates, and this is the lowest of those that ended soundly, or the simplest that ties with it."}, "in_the_perfect_crystal": [{"defect": "Mg on a site", "searched": {"PET-MAD": {"starts": 5, "forms": 1}, "r²SCAN": {"forms": 1}}, "forms": [{"form": "A", "Mg": {"neighbours_A": {"Ru": [2.69, 2.69, 2.69, 2.69, 2.69, 2.69, 2.74, 2.74, 2.74, 2.74, 2.74, 2.74]}, "next_atom_beyond_those_A": 3.77, "Voronoi_volume_A3": 14.1, "from_the_nearest_Ru_site_A": 0.0, "Bader_charge_e": 1.6}, "over_the_lowest_form_eV": {"r²SCAN": 0.0}}], "lowest_form_over_the_lowest_state_of_Mg_here_eV": {"r²SCAN": 0.0, "PBEsol": 0.0, "RPBE": 0.0}}, {"defect": "Mg in place of Ru, with one Ru vacancy", "searched": {"PET-MAD": {"starts": 40, "forms": 9, "paths": 32}, "r²SCAN": {"forms": 5, "paths": 3, "further_tops_looked_at": 1}}, "forms": [{"form": "A", "Mg": {"neighbours_A": {"Ru": [2.64, 2.65, 2.68, 2.68, 2.73, 2.73, 2.73, 2.78, 2.79, 2.8, 2.81]}, "next_atom_beyond_those_A": 3.66, "Voronoi_volume_A3": 15.7, "from_the_nearest_Ru_site_A": 0.15, "Bader_charge_e": 1.59}, "emptiest_Ru_site_before_it_was_emptied": {"neighbours_A": {"Ru": [2.64, 2.64, 2.64, 2.64, 2.64, 2.64, 2.7, 2.7, 2.7, 2.7, 2.7, 2.7]}, "next_atom_beyond_those_A": 3.78, "Voronoi_volume_A3": 13.5}, "nearest_atom_to_that_site_now_A": 2.5, "Mg_to_that_A": 2.5, "over_the_lowest_form_eV": {"r²SCAN": 0.0}}, {"form": "B", "Mg": {"neighbours_A": {"Ru": [2.66, 2.66, 2.68, 2.68, 2.69, 2.72, 2.74, 2.74, 2.78, 2.79, 2.87]}, "next_atom_beyond_those_A": 3.66, "Voronoi_volume_A3": 15.6, "from_the_nearest_Ru_site_A": 0.12, "Bader_charge_e": 1.58}, "emptiest_Ru_site_before_it_was_emptied": {"neighbours_A": {"Ru": [2.64, 2.64, 2.64, 2.64, 2.64, 2.64, 2.7, 2.7, 2.7, 2.7, 2.7, 2.7]}, "next_atom_beyond_those_A": 3.78, "Voronoi_volume_A3": 13.5}, "nearest_atom_to_that_site_now_A": 2.59, "Mg_to_that_A": 2.59, "over_the_lowest_form_eV": {"r²SCAN": 0.07}}, {"form": "C", "Mg": {"neighbours_A": {"Ru": [2.69, 2.69, 2.69, 2.69, 2.69, 2.69, 2.73, 2.74, 2.74, 2.74, 2.74, 2.75]}, "next_atom_beyond_those_A": 3.76, "Voronoi_volume_A3": 14.1, "from_the_nearest_Ru_site_A": 0.0, "Bader_charge_e": 1.59}, "emptiest_Ru_site_before_it_was_emptied": {"neighbours_A": {"Ru": [2.64, 2.64, 2.64, 2.64, 2.64, 2.64, 2.7, 2.7, 2.7, 2.7, 2.7, 2.7]}, "next_atom_beyond_those_A": 3.78, "Voronoi_volume_A3": 13.5}, "nearest_atom_to_that_site_now_A": 2.61, "Mg_to_that_A": 4.68, "over_the_lowest_form_eV": {"r²SCAN": 0.22}}], "lowest_form_over_the_lowest_state_of_Mg_here_eV": {"r²SCAN": 2.55, "PBEsol": 2.73, "RPBE": 2.38}, "main_hops": [{"hop": 1, "between_forms": ["B", "B"], "atoms_that_move_A": [["Mg", 2.47]], "Mg_at_the_top": {"neighbours_A": {"Ru": [2.43, 2.48, 2.49, 2.56, 2.89, 2.89, 2.89, 2.89]}, "next_atom_beyond_those_A": 3.48, "Voronoi_volume_A3": 17.4, "Bader_charge_e": 1.58}, "top_over_its_two_ends_eV": {"r²SCAN": [0.76, 0.76]}, "top_over_the_lowest_form_eV": {"r²SCAN": 0.83}}, {"hop": 2, "between_forms": ["B", "B"], "atoms_that_move_A": [["Ru", 2.77]], "Ru_at_the_top": {"neighbours_A": {"Ru": [2.37, 2.45, 2.45, 2.82, 2.82, 2.82, 2.82], "Mg": [2.58]}, "next_atom_beyond_those_A": 3.48, "Voronoi_volume_A3": 16.9, "Bader_charge_e": -0.11}, "top_over_its_two_ends_eV": {"r²SCAN": [2.22, 2.22]}, "top_over_the_lowest_form_eV": {"r²SCAN": 2.3}}, {"hop": 3, "between_forms": ["B", "C"], "atoms_that_move_A": [["Ru", 2.62]], "Ru_at_the_top": {"neighbours_A": {"Ru": [2.4, 2.44, 2.44, 2.53, 2.81, 2.81, 2.83, 2.83]}, "next_atom_beyond_those_A": 3.47, "Voronoi_volume_A3": 16.8, "Bader_charge_e": 0.06}, "top_over_its_two_ends_eV": {"r²SCAN": [2.27, 2.12]}, "top_over_the_lowest_form_eV": {"r²SCAN": 2.34}}], "lowest_route_in_any_direction": {"hops_in_a_repeat": 5, "repeat_A": 2.7, "highest_hop": 3, "migration_barrier_eV": {"r²SCAN": 2.34, "PBEsol": 2.43, "RPBE": 2.16}}}, {"defect": "Mg as an interstitial, or on a site beside an interstitial Ru atom", "not_calculated": "The learned potential put this defect's forms, and any routes that it found, over 1 eV above another's."}], "at_the_boundary": [{"defect": "Mg on a site", "searched": {"PET-MAD": {"starts": 22, "forms": 6}, "r²SCAN": {"forms": 6}}, "forms": [{"form": "A", "Mg": {"height_A": 0.0, "neighbours_A": {"Ru": [2.65, 2.65, 2.65, 2.75, 2.75, 2.78, 2.79, 2.79, 2.79, 2.92, 2.92, 2.92, 2.92]}, "next_atom_beyond_those_A": 3.72, "Voronoi_volume_A3": 14.8, "from_the_nearest_Ru_site_A": 0.01, "Bader_charge_e": 1.6}, "over_the_lowest_form_eV": {"r²SCAN": 0.0}}, {"form": "B", "Mg": {"height_A": 0.0, "neighbours_A": {"Ru": [2.58, 2.58, 2.65, 2.65, 2.65, 2.65, 2.65, 2.68, 2.68, 2.72, 2.72]}, "next_atom_beyond_those_A": 3.7, "Voronoi_volume_A3": 13.6, "from_the_nearest_Ru_site_A": 0.06, "Bader_charge_e": 1.58}, "over_the_lowest_form_eV": {"r²SCAN": 0.01}}, {"form": "C", "Mg": {"height_A": 2.25, "neighbours_A": {"Ru": [2.56, 2.65, 2.68, 2.68, 2.74, 2.74, 2.76, 2.76, 2.77, 2.77, 2.91, 2.92]}, "next_atom_beyond_those_A": 3.69, "Voronoi_volume_A3": 14.5, "from_the_nearest_Ru_site_A": 0.04, "Bader_charge_e": 1.59}, "over_the_lowest_form_eV": {"r²SCAN": 0.03}}], "lowest_form_over_the_lowest_state_of_Mg_here_eV": {"r²SCAN": 0.0, "PBEsol": 0.0, "RPBE": 0.0}}, {"defect": "Mg in place of Ru, with one Ru vacancy", "searched": {"PET-MAD": {"starts": 134, "forms": 105, "paths": 330}, "r²SCAN": {"forms": 17, "paths": 13, "further_tops_looked_at": 13}}, "forms": [{"form": "A", "Mg": {"height_A": 1.94, "neighbours_A": {"Ru": [2.68, 2.68, 2.71, 2.74, 2.74, 2.76, 2.76, 2.89, 2.89, 2.93, 2.93]}, "next_atom_beyond_those_A": 3.44, "Voronoi_volume_A3": 16.6, "from_the_nearest_Ru_site_A": 0.35, "Bader_charge_e": 1.59}, "emptiest_Ru_site_before_it_was_emptied": {"height_A": 0.0, "neighbours_A": {"Ru": [2.53, 2.53, 2.61, 2.61, 2.61, 2.61, 2.62, 2.62, 2.62, 2.7, 2.7]}, "next_atom_beyond_those_A": 3.7, "Voronoi_volume_A3": 13.0}, "nearest_atom_to_that_site_now_A": 2.18, "Mg_to_that_A": 2.18, "over_the_lowest_form_eV": {"r²SCAN": 0.0}}, {"form": "B", "Mg": {"height_A": 1.89, "neighbours_A": {"Ru": [2.61, 2.63, 2.66, 2.68, 2.7, 2.73, 2.74, 2.75, 2.78, 2.79, 2.79, 2.8]}, "next_atom_beyond_those_A": 3.65, "Voronoi_volume_A3": 14.2, "from_the_nearest_Ru_site_A": 0.1, "Bader_charge_e": 1.59}, "emptiest_Ru_site_before_it_was_emptied": {"height_A": 0.0, "neighbours_A": {"Ru": [2.53, 2.53, 2.61, 2.61, 2.61, 2.61, 2.62, 2.62, 2.62, 2.7, 2.7]}, "next_atom_beyond_those_A": 3.7, "Voronoi_volume_A3": 13.0}, "nearest_atom_to_that_site_now_A": 2.42, "Mg_to_that_A": 4.66, "over_the_lowest_form_eV": {"r²SCAN": 0.38}}, {"form": "C", "Mg": {"height_A": 2.25, "neighbours_A": {"Ru": [2.54, 2.64, 2.65, 2.67, 2.75, 2.75, 2.76, 2.76, 2.76, 2.78, 2.91, 2.92]}, "next_atom_beyond_those_A": 3.67, "Voronoi_volume_A3": 14.5, "from_the_nearest_Ru_site_A": 0.06, "Bader_charge_e": 1.59}, "emptiest_Ru_site_before_it_was_emptied": {"height_A": 0.0, "neighbours_A": {"Ru": [2.53, 2.53, 2.61, 2.61, 2.61, 2.61, 2.62, 2.62, 2.62, 2.7, 2.7]}, "next_atom_beyond_those_A": 3.7, "Voronoi_volume_A3": 13.0}, "nearest_atom_to_that_site_now_A": 2.39, "Mg_to_that_A": 3.69, "over_the_lowest_form_eV": {"r²SCAN": 0.52}}, {"form": "D", "Mg": {"height_A": 2.25, "neighbours_A": {"Ru": [2.53, 2.62, 2.64, 2.68, 2.72, 2.74, 2.86, 2.88, 2.9, 2.93, 3.01]}, "next_atom_beyond_those_A": 3.43, "Voronoi_volume_A3": 16.2, "from_the_nearest_Ru_site_A": 0.21, "Bader_charge_e": 1.59}, "emptiest_Ru_site_before_it_was_emptied": {"height_A": 2.28, "neighbours_A": {"Ru": [2.53, 2.61, 2.63, 2.63, 2.68, 2.68, 2.68, 2.68, 2.7, 2.7, 2.89, 2.89]}, "next_atom_beyond_those_A": 3.7, "Voronoi_volume_A3": 13.7}, "nearest_atom_to_that_site_now_A": 2.39, "Mg_to_that_A": 2.5, "over_the_lowest_form_eV": {"r²SCAN": 0.67}}, {"form": "E", "Mg": {"height_A": 1.94, "neighbours_A": {"Ru": [2.62, 2.66, 2.66, 2.67, 2.7, 2.72, 2.72, 2.72, 2.79, 2.8, 2.83]}, "next_atom_beyond_those_A": 3.71, "Voronoi_volume_A3": 15.2, "from_the_nearest_Ru_site_A": 0.09, "Bader_charge_e": 1.58}, "emptiest_Ru_site_before_it_was_emptied": {"height_A": 2.28, "neighbours_A": {"Ru": [2.53, 2.61, 2.63, 2.63, 2.68, 2.68, 2.68, 2.68, 2.7, 2.7, 2.89, 2.89]}, "next_atom_beyond_those_A": 3.7, "Voronoi_volume_A3": 13.7}, "nearest_atom_to_that_site_now_A": 2.42, "Mg_to_that_A": 2.69, "over_the_lowest_form_eV": {"r²SCAN": 0.83}}, {"form": "F", "Mg": {"height_A": 2.25, "neighbours_A": {"Ru": [2.53, 2.69, 2.7, 2.7, 2.71, 2.72, 2.72, 2.76, 2.77, 2.9, 2.93]}, "next_atom_beyond_those_A": 3.59, "Voronoi_volume_A3": 15.5, "from_the_nearest_Ru_site_A": 0.04, "Bader_charge_e": 1.58}, "emptiest_Ru_site_before_it_was_emptied": {"height_A": 1.88, "neighbours_A": {"Ru": [2.61, 2.61, 2.61, 2.67, 2.68, 2.68, 2.7, 2.7, 2.72, 2.72, 2.72, 2.72]}, "next_atom_beyond_those_A": 3.76, "Voronoi_volume_A3": 13.6}, "nearest_atom_to_that_site_now_A": 2.49, "Mg_to_that_A": 2.65, "over_the_lowest_form_eV": {"r²SCAN": 0.93}}, {"form": "G", "Mg": {"height_A": 1.83, "neighbours_A": {"Ru": [2.59, 2.63, 2.65, 2.7, 2.7, 2.75, 2.75, 2.8, 2.82, 2.82, 2.86]}, "next_atom_beyond_those_A": 3.59, "Voronoi_volume_A3": 15.8, "from_the_nearest_Ru_site_A": 0.2, "Bader_charge_e": 1.58}, "emptiest_Ru_site_before_it_was_emptied": {"height_A": 0.0, "neighbours_A": {"Ru": [2.62, 2.62, 2.62, 2.7, 2.7, 2.72, 2.72, 2.72, 2.72, 2.89, 2.89, 2.89, 2.89]}, "next_atom_beyond_those_A": 3.77, "Voronoi_volume_A3": 14.1}, "nearest_atom_to_that_site_now_A": 2.55, "Mg_to_that_A": 2.56, "over_the_lowest_form_eV": {"r²SCAN": 1.16}}], "lowest_form_over_the_lowest_state_of_Mg_here_eV": {"r²SCAN": 1.53, "PBEsol": 1.68, "RPBE": 1.45}, "main_hops": [{"hop": 1, "between_forms": ["D", "D"], "atoms_that_move_A": [["Mg", 2.29]], "Mg_at_the_top": {"height_A": 2.1, "neighbours_A": {"Ru": [2.48, 2.57, 2.58, 2.62, 2.72, 2.72, 2.81, 2.81]}, "next_atom_beyond_those_A": 3.5, "Voronoi_volume_A3": 17.4, "Bader_charge_e": 1.58}, "top_over_its_two_ends_eV": {"r²SCAN": [0.37, 0.37]}, "top_over_the_lowest_form_eV": {"r²SCAN": 1.04}}, {"hop": 2, "between_forms": ["E", "F"], "atoms_that_move_A": [["Mg", 2.66]], "Mg_at_the_top": {"height_A": 2.22, "neighbours_A": {"Ru": [2.41, 2.42, 2.5, 2.51]}, "next_atom_beyond_those_A": 2.84, "Voronoi_volume_A3": 17.5, "Bader_charge_e": 1.57}, "top_over_its_two_ends_eV": {"r²SCAN": [1.15, 1.05]}, "top_over_the_lowest_form_eV": {"r²SCAN": 1.98}}, {"hop": 3, "between_forms": ["C", "D"], "atoms_that_move_A": [["Ru", 2.25]], "Ru_at_the_top": {"height_A": 1.02, "neighbours_A": {"Ru": [2.5, 2.51, 2.55, 2.59, 2.78, 2.89, 2.93, 2.96], "Mg": [2.99]}, "next_atom_beyond_those_A": 3.22, "Voronoi_volume_A3": 16.9, "Bader_charge_e": -0.03, "moment_muB": 0.58}, "top_over_its_two_ends_eV": {"r²SCAN": [1.52, 1.36]}, "top_over_the_lowest_form_eV": {"r²SCAN": 2.04}}, {"hop": 4, "between_forms": ["A", "F"], "atoms_that_move_A": [["Ru", 2.56]], "Ru_at_the_top": {"height_A": 0.78, "neighbours_A": {"Ru": [2.39, 2.43, 2.44, 2.75, 2.85, 3.0, 3.0], "Mg": [2.52]}, "next_atom_beyond_those_A": 3.36, "Voronoi_volume_A3": 16.7, "Bader_charge_e": -0.17}, "top_over_its_two_ends_eV": {"r²SCAN": [2.59, 1.66]}, "top_over_the_lowest_form_eV": {"r²SCAN": 2.59}}, {"hop": 5, "between_forms": ["one that isn't listed", "one that isn't listed"], "atoms_that_move_A": [["Ru", 2.68]], "Ru_at_the_top": {"height_A": 0.0, "neighbours_A": {"Mg": [2.44], "Ru": [2.46, 2.46, 2.52, 2.85, 2.85, 2.96, 2.96]}, "next_atom_beyond_those_A": 3.43, "Voronoi_volume_A3": 17.3, "Bader_charge_e": -0.14, "moment_muB": 0.4}, "top_over_the_lowest_form_eV": {"r²SCAN": 2.63}}, {"hop": 6, "between_forms": ["G", "B"], "atoms_that_move_A": [["Ru", 2.43]], "Ru_at_the_top": {"height_A": 0.0, "neighbours_A": {"Ru": [2.37, 2.46, 2.46, 2.52]}, "next_atom_beyond_those_A": 2.84, "Voronoi_volume_A3": 17.2, "Bader_charge_e": 0.06}, "top_over_its_two_ends_eV": {"r²SCAN": [1.5, 2.28]}, "top_over_the_lowest_form_eV": {"r²SCAN": 2.65}}], "lowest_route_along_[1-210]": {"hops_in_a_repeat": 5, "repeat_A": {"[1-210]": 2.7, "[10-1-2]": 0.0}, "highest_hop": 3, "migration_barrier_eV": {"r²SCAN": 2.04, "PBEsol": 2.1, "RPBE": 1.88}}, "lowest_route_along_[10-1-2]": {"hops_in_a_repeat": 16, "repeat_A": {"[1-210]": 1.35, "[10-1-2]": 4.86}, "highest_hop": 6, "migration_barrier_eV": {"r²SCAN": 2.65, "PBEsol": 2.77, "RPBE": 2.52}}}, {"defect": "Mg as an interstitial, or on a site beside an interstitial Ru atom", "not_calculated": "The learned potential put this defect's forms, and any routes that it found, over 1 eV above another's."}], "result": {"in the perfect crystal": {"carried_in_r²SCAN_by": "Mg in place of Ru, with one Ru vacancy", "activation_energy_eV": {"r²SCAN": 4.9, "PBEsol": 5.16, "RPBE": 4.54}}, "along [1-210]": {"carried_in_r²SCAN_by": "Mg in place of Ru, with one Ru vacancy", "activation_energy_eV": {"r²SCAN": 3.57, "PBEsol": 3.77, "RPBE": 3.33}}, "along [10-1-2]": {"carried_in_r²SCAN_by": "Mg in place of Ru, with one Ru vacancy", "activation_energy_eV": {"r²SCAN": 4.19, "PBEsol": 4.44, "RPBE": 3.97}}, "easiest_top_over_the_lowest_state_in_the_perfect_crystal_eV": {"r²SCAN": 3.26, "PBEsol": 3.45, "RPBE": 3.03}, "easiest_direction_less_the_perfect_crystal_eV": {"r²SCAN": -1.33, "PBEsol": -1.39, "RPBE": -1.21}, "with_the_segregation_energy_counted": {"about": "That difference plus the segregation energy is the change in the activation energy of the flux of Mg, while it's dilute and in equilibrium with the perfect crystal. A strongly bound one soon fills its sites, and then gains less.", "easiest_direction_less_the_perfect_crystal_eV": {"r²SCAN": -1.63, "PBEsol": -1.71, "RPBE": -1.51}, "agreement": "The methods agree on the sign. In r²SCAN, PBEsol and RPBE that flux has a lower activation energy along the boundary. They span 0.20 eV, or 12% of the largest."}, "log10_rates": {"about": "The common logarithm of (kT/h) exp(−E/kT), per second, with that activation energy as E. The prefactor is assumed, and entropies and correlation are left out, so it may be off by a few powers of ten.", "at_100_C": {"easiest direction": {"r²SCAN": -35.3, "PBEsol": -38.0, "RPBE": -32.1, "spread": 5.9}, "perfect crystal": {"r²SCAN": -53.3, "PBEsol": -56.8, "RPBE": -48.4, "spread": 8.4}}, "at_400_C": {"easiest direction": {"r²SCAN": -13.6, "PBEsol": -15.1, "RPBE": -11.8, "spread": 3.3}, "perfect crystal": {"r²SCAN": -23.5, "PBEsol": -25.5, "RPBE": -20.8, "spread": 4.7}}}}, "structures": {"of": "Mg in place of Ru, with one Ru vacancy, at the boundary, relaxed in r²SCAN", "cell_A": [[6.7603, -4.8633, 0.0], [6.7603, 4.8633, 0.0], [0.0, 0.0, 28.8611]], "boundary_at_z_A": 14.43, "symbols": "Ru Ru Ru Ru Ru Ru Ru Ru Ru Ru Ru Ru Ru Ru Ru Ru Ru Ru Ru Ru Ru Ru Ru Ru Ru Ru Ru Ru Ru Ru Ru Ru Ru Ru Ru Ru Ru Ru Ru Ru Ru Ru Ru Ru Ru Ru Ru Ru Ru Ru Ru Ru Ru Ru Ru Ru Ru Ru Ru Ru Ru Ru Ru Ru Ru Ru Ru Ru Ru Ru Ru Ru Ru Ru Ru Ru Ru Ru Ru Ru Ru Ru Ru Ru Ru Ru Ru Ru Ru Ru Ru Ru Ru Ru Ru Ru Ru Ru Ru Ru Ru Ru Ru Ru Ru Ru Ru Ru Ru Ru Ru Ru Ru Ru Ru Ru Ru Ru Ru Ru Ru Ru Ru Ru Ru Ru Ru Ru Ru Ru Ru Ru Ru Ru Ru Ru Ru Ru Mg", "lowest_form_A": [[2.03, 2.2, 0.0], [0.68, 4.43, 0.0], [0.68, 0.77, 1.88], [0.68, 0.77, 26.98], [4.73, 2.2, 0.0], [3.38, 4.43, 0.0], [3.38, 0.77, 1.88], [3.38, 0.77, 26.98], [7.44, 2.2, 0.0], [6.08, 4.43, 0.0], [6.08, 0.77, 1.88], [6.08, 0.77, 26.98], [10.14, 2.2, 0.0], [8.79, 4.43, 0.0], [8.79, 0.77, 1.88], [8.79, 0.77, 26.98], [12.84, 2.2, 0.0], [11.49, 4.43, 0.0], [11.49, 0.77, 1.88], [11.49, 0.77, 26.98], [0.67, 3.34, 2.28], [2.03, 1.85, 3.98], [-0.68, 4.47, 4.3], [0.68, 2.97, 6.03], [2.03, 0.74, 6.37], [-0.68, 4.1, 8.07], [0.67, 1.86, 8.43], [2.02, 0.37, 10.13], [-0.67, 3.0, 10.46], [0.67, 4.15, 12.54], [-0.68, 2.7, 14.55], [0.67, 4.1, 16.31], [0.67, 1.52, 16.6], [-0.67, 2.99, 18.38], [2.02, 0.39, 18.72], [0.67, 1.87, 20.43], [-0.68, 4.12, 20.78], [2.03, 0.75, 22.49], [0.68, 2.99, 22.84], [-0.68, 4.47, 24.56], [2.03, 1.86, 24.88], [0.68, 3.35, 26.58], [3.38, 3.34, 2.28], [4.73, 1.85, 3.98], [2.03, 4.47, 4.3], [3.38, 2.98, 6.02], [4.73, 0.74, 6.37], [2.03, 4.1, 8.07], [3.38, 1.87, 8.42], [4.72, 0.38, 10.14], [2.02, 3.0, 10.46], [3.39, 1.49, 12.17], [3.36, 4.07, 12.55], [2.02, 2.7, 14.55], [3.34, 0.42, 14.42], [3.38, 4.11, 16.32], [3.36, 1.5, 16.69], [2.02, 2.99, 18.38], [4.73, 0.38, 18.72], [3.38, 1.87, 20.43], [2.03, 4.12, 20.78], [4.73, 0.75, 22.49], [3.38, 2.99, 22.84], [2.03, 4.47, 24.56], [4.73, 1.86, 24.88], [3.38, 3.34, 26.58], [6.08, 3.34, 2.28], [7.44, 1.85, 3.98], [4.73, 4.47, 4.3], [6.08, 2.98, 6.02], [7.43, 0.73, 6.38], [4.74, 4.12, 8.1], [6.08, 1.86, 8.42], [7.43, 0.35, 10.14], [4.75, 2.99, 10.49], [6.08, 1.47, 12.15], [6.08, 4.0, 12.57], [4.72, 2.67, 14.44], [6.05, 0.43, 14.44], [6.1, 4.11, 16.3], [6.08, 1.52, 16.71], [4.74, 3.02, 18.37], [7.43, 0.38, 18.72], [6.08, 1.88, 20.44], [4.73, 4.12, 20.77], [7.43, 0.75, 22.49], [6.08, 2.99, 22.84], [4.73, 4.47, 24.56], [7.44, 1.86, 24.88], [6.08, 3.34, 26.58], [8.79, 3.34, 2.28], [10.14, 1.85, 3.98], [7.44, 4.47, 4.3], [8.79, 2.98, 6.02], [10.14, 0.74, 6.37], [7.44, 4.1, 8.07], [8.78, 1.86, 8.42], [10.15, 0.38, 10.14], [7.43, 3.0, 10.47], [8.79, 1.47, 12.15], [8.79, 4.0, 12.57], [7.43, 2.68, 14.42], [8.81, 0.43, 14.44], [8.77, 4.11, 16.3], [8.78, 1.52, 16.71], [7.43, 3.0, 18.4], [10.13, 0.38, 18.72], [8.78, 1.88, 20.44], [7.44, 4.12, 20.79], [10.14, 0.75, 22.49], [8.79, 2.99, 22.84], [7.44, 4.48, 24.56], [10.14, 1.86, 24.88], [8.79, 3.34, 26.58], [11.49, 3.34, 2.28], [12.84, 1.85, 3.98], [10.14, 4.47, 4.3], [11.49, 2.98, 6.02], [12.84, 0.74, 6.37], [10.13, 4.12, 8.1], [11.49, 1.87, 8.42], [12.85, 0.37, 10.13], [10.12, 2.99, 10.49], [11.47, 1.49, 12.17], [11.51, 4.07, 12.55], [10.15, 2.67, 14.44], [11.53, 0.42, 14.42], [11.48, 4.11, 16.32], [11.5, 1.5, 16.69], [10.12, 3.02, 18.37], [12.85, 0.39, 18.72], [11.49, 1.87, 20.43], [10.14, 4.12, 20.77], [12.84, 0.75, 22.49], [11.49, 2.99, 22.84], [10.14, 4.47, 24.56], [12.84, 1.86, 24.88], [11.49, 3.34, 26.58], [0.67, 1.44, 12.5]], "top_of_the_easiest_route_A": [[2.03, 2.2, 0.0], [0.68, 4.43, 0.0], [0.68, 0.77, 1.88], [0.68, 0.77, 26.98], [4.73, 2.2, 0.0], [3.38, 4.43, 0.0], [3.38, 0.77, 1.88], [3.38, 0.77, 26.98], [7.44, 2.2, 0.0], [6.08, 4.43, 0.0], [6.08, 0.77, 1.88], [6.08, 0.77, 26.98], [10.14, 2.2, 0.0], [8.79, 4.43, 0.0], [8.79, 0.77, 1.88], [8.79, 0.77, 26.98], [12.84, 2.2, 0.0], [11.49, 4.43, 0.0], [11.49, 0.77, 1.88], [11.49, 0.77, 26.98], [0.67, 3.34, 2.28], [2.02, 1.84, 3.97], [-0.68, 4.46, 4.3], [0.67, 2.96, 6.02], [2.02, 0.74, 6.36], [-0.7, 4.1, 8.08], [0.67, 1.85, 8.42], [2.04, 0.33, 10.1], [-0.69, 2.98, 10.44], [0.66, 4.16, 12.55], [-0.66, 2.69, 14.54], [0.76, 0.41, 14.43], [0.66, 4.15, 16.34], [0.69, 1.54, 16.71], [-0.69, 3.04, 18.38], [2.04, 0.41, 18.73], [0.68, 1.89, 20.44], [-0.68, 4.13, 20.78], [2.03, 0.76, 22.5], [0.68, 3.0, 22.84], [-0.68, 4.48, 24.56], [2.03, 1.86, 24.88], [0.68, 3.35, 26.58], [3.38, 3.34, 2.28], [4.73, 1.85, 3.98], [2.02, 4.46, 4.3], [3.38, 2.97, 6.02], [4.73, 0.73, 6.36], [2.02, 4.09, 8.06], [3.38, 1.85, 8.42], [4.72, 0.36, 10.13], [2.06, 3.01, 10.39], [3.46, 0.97, 13.41], [3.34, 3.82, 12.6], [2.02, 2.76, 14.6], [3.39, 4.14, 16.34], [3.38, 1.52, 16.58], [2.04, 3.01, 18.38], [4.73, 0.41, 18.73], [3.38, 1.89, 20.44], [2.03, 4.13, 20.79], [4.74, 0.76, 22.5], [3.38, 3.0, 22.84], [2.03, 4.48, 24.56], [4.73, 1.86, 24.88], [3.38, 3.35, 26.58], [6.08, 3.34, 2.28], [7.44, 1.85, 3.98], [4.73, 4.46, 4.3], [6.08, 2.97, 6.02], [7.42, 0.72, 6.37], [4.74, 4.1, 8.09], [6.08, 1.85, 8.42], [7.43, 0.34, 10.15], [4.7, 2.96, 10.48], [6.01, 1.47, 12.15], [6.08, 4.01, 12.57], [4.75, 2.78, 14.56], [5.99, 0.42, 14.41], [6.11, 4.16, 16.34], [6.08, 1.54, 16.7], [4.72, 3.0, 18.38], [7.44, 0.41, 18.73], [6.08, 1.89, 20.44], [4.74, 4.13, 20.78], [7.44, 0.76, 22.49], [6.08, 3.0, 22.84], [4.73, 4.48, 24.56], [7.44, 1.86, 24.88], [6.08, 3.35, 26.58], [8.79, 3.34, 2.28], [10.14, 1.85, 3.98], [7.44, 4.46, 4.3], [8.78, 2.97, 6.02], [10.14, 0.72, 6.37], [7.45, 4.08, 8.1], [8.79, 1.84, 8.42], [10.15, 0.35, 10.15], [7.44, 2.97, 10.48], [8.8, 1.45, 12.14], [8.75, 3.94, 12.55], [7.43, 2.66, 14.44], [8.79, 0.45, 14.43], [8.79, 4.12, 16.33], [8.79, 1.54, 16.71], [7.45, 3.04, 18.38], [10.14, 0.4, 18.73], [8.79, 1.89, 20.45], [7.44, 4.13, 20.78], [10.14, 0.76, 22.49], [8.79, 3.0, 22.84], [7.44, 4.48, 24.56], [10.14, 1.86, 24.88], [8.79, 3.35, 26.58], [11.49, 3.34, 2.28], [12.84, 1.84, 3.98], [10.14, 4.46, 4.3], [11.49, 2.97, 6.02], [12.84, 0.73, 6.37], [10.13, 4.09, 8.07], [11.49, 1.84, 8.42], [12.83, 0.33, 10.11], [10.14, 2.97, 10.47], [11.46, 1.42, 12.13], [11.57, 3.91, 12.54], [10.15, 2.7, 14.42], [11.51, 0.45, 14.41], [11.48, 4.12, 16.33], [11.49, 1.54, 16.7], [10.14, 3.02, 18.41], [12.84, 0.41, 18.73], [11.49, 1.89, 20.45], [10.14, 4.14, 20.79], [12.84, 0.76, 22.49], [11.49, 3.0, 22.84], [10.14, 4.49, 24.56], [12.84, 1.86, 24.88], [11.49, 3.35, 26.58], [0.8, 1.55, 12.18]]}, "run_times": ["search for forms and paths on the learned potential PET-MAD, 17 runs (95 to 140 atoms): 2 to 3,198 s each on 8 vCPUs (AMD EPYC, Intel Xeon).", "search for forms and paths on the learned potential PET-MAD, 2 runs (139 to 141 atoms): 530 to 3,266 s each on 16 vCPUs (AMD EPYC, Intel Xeon).", "force constants on the learned potential PET-MAD, from which DFT's optimiser starts, 13 runs (139 to 140 atoms): 38 to 188 s each on 8 vCPUs (AMD EPYC, Intel Xeon).", "r²SCAN relaxations of forms, paths and saddles in the DFT code, 15 runs (139 to 140 atoms): 13 to 127 s each on one H100.", "r²SCAN single point, with a search for lower electronic states, in the DFT code, 16 runs (139 to 140 atoms): 46 to 72 s each on one H100.", "PBEsol stresses of the perfect crystal, for its lattice, in the DFT code (2 atoms): 13 s on 16 vCPUs (AMD EPYC).", "PBEsol single point, with a search for lower electronic states, in the DFT code, 6 runs (139 to 140 atoms): 23 to 26 s each on one H100.", "RPBE stresses of the perfect crystal, for its lattice, in the DFT code (2 atoms): 13 s on 16 vCPUs (AMD EPYC).", "RPBE single point, with a search for lower electronic states, in the DFT code, 6 runs (139 to 140 atoms): 23 to 34 s each on one H100.", "r²SCAN single point, with a search for lower electronic states, in the DFT code (140 atoms): 725 s on 16 vCPUs (AMD EPYC).", "PBEsol single point, with a search for lower electronic states, in the DFT code (140 atoms): 348 s on 16 vCPUs (AMD EPYC).", "RPBE single point, with a search for lower electronic states, in the DFT code (140 atoms): 343 s on 16 vCPUs (AMD EPYC).", "r²SCAN relaxations of forms, paths and saddles in the DFT code, 8 runs (95 to 96 atoms): 200 to 786 s each on 8 vCPUs (AMD EPYC, AMD EPYC 9755).", "r²SCAN single point, with a search for lower electronic states, in the DFT code, 8 runs (95 to 96 atoms): 676 to 1,234 s each on 8 vCPUs (AMD EPYC, AMD EPYC 9755).", "PBEsol single point, with a search for lower electronic states, in the DFT code, 5 runs (95 to 96 atoms): 238 to 460 s each on 8 vCPUs (AMD EPYC, Intel Xeon).", "RPBE single point, with a search for lower electronic states, in the DFT code, 5 runs (95 to 96 atoms): 251 to 558 s each on 8 vCPUs (AMD EPYC, AMD EPYC 9755, Intel Xeon)."]}